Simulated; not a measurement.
{"film": "amorphous Ga–Zn oxide (Ga:Zn = 1:2)", "defect": "two H in an oxygen vacancy", "series": "Pairs of H in oxygen vacancies in amorphous Ga–Zn oxide (Ga:Zn = 1:2), from site to site", "method": "Plane-wave PAW DFT in our DFT code, at the one k-point (¼, ¼, ¼) and at the film's own fixed lattice. r²SCAN found the structures, with the middle of a smooth cutoff at 330 eV in the searches and then at 540 eV. HSE06, DD-PBE0 and HISS are single points at those structures, at 510 eV. DD-PBE0 has 1/ε∞ = 0.302 of exact exchange, by the film's calculated ε∞, and HISS is a double range-separated hybrid. An even number of electrons was relaxed without spin, and then tested for a lower magnetic state in r²SCAN, but in the hybrids only at saddles with a narrow gap. \"HSE06, relaxed\" is no single point, but has each structure converged again in HSE06. At each charge DFT relaxed starting structures about the site, and for a full shell that stayed there a learned potential proposed more. The lowest form at the site was taken, which needn't be the lowest in the cell. Where hops were searched, it then settled, step by step, into any lower minimum that it reaches with its electrons kept, either over less than 0.2 eV or, if that minimum is no hop away, by a way no higher than its lowest hop. Values are for the settled form unless they say otherwise. At charge 0 only forms with both H on metals were searched, and others may lie lower. At +2, which was searched less widely, the pair is H₂, or one H on metal with a hydroxyl near it. A hop moves an O or H by over 1.5 Å to another site, or changes what an H is bonded to. It keeps any trapped electrons at every minimum and saddle on its way, and in r²SCAN has a barrier back of at least 0.15 eV. Its barrier is r²SCAN's highest saddle over the start, with no zero-point energy or correction for images. Where it has several, those within 0.1 eV of that one were tested too, and some lower ones, as where its prefactor is large. Its rate adds the waiting time over any of them that lengthens the wait by a quarter or more in some method. An untested one may still be the slowest. A rate is along that one way, and counts no time in any minimum but the start. A hop's end may fall further. A single hop may be undone, so these aren't the activation energies of diffusion. Climbing-image nudged elastic bands (NEBs) ran towards the likeliest neighbouring minima. A saddle was sought at each hump, and any that converged was relaxed down both sides, until saddles, or NEBs with no hump, joined the two ends, or a few rounds had run. The lowest hops found are given, with each sort of end in turn. Rates are from harmonic transition-state theory with quantum modes and no thermal expansion, times Skodje and Truhlar's tunnelling factor for a parabolic barrier. A prefactor is one saddle's rate divided by exp(−barrier/kT), so it includes the zero-point energy, which the barrier leaves out. Every method's rate has r²SCAN's prefactor, in which any other mode within 15 cm⁻¹ of zero counts as 15. The modes are the whole cell's, at the lower cutoff. Structures and charges are r²SCAN's. In, Ga and Zn count as bonded to O within 2.65, 2.35 and 2.5 Å, and to H within 2.45, 2.2 and 2.25. A bond to O is broken or made if it passes that by 0.15 Å on both sides. Coordinates are in Å from the O, the vacant site, the H or the middle of two H.", "film's_making": "The film is modelled by 7 cubic, periodic and stoichiometric cells of 156 atoms, with no surface and no hydrogen of their own. A learned potential cooled each from a melt, at 30 K/ps from 1,900 to 700 K, at no pressure. Most compositions were cooled more slowly, but those like this one then tend to crystallise. 1 more of this film's cells was dropped for beginning to crystallise. r²SCAN relaxed the cells to zero pressure, though a cube keeps a shear stress of about 1 GPa, and aged them: it put a vacancy (neutral, and +2) or a proton at each O, or a hydride beside each metal atom, relaxed, undid that and relaxed again, and kept any form that was over 0.04 eV lower with no O–O or metal–metal bond. A wider search can still find lower ones. A sputtered or ALD film isn't made so, and its structure may differ.", "known_errors": "At 34 sites r²SCAN's search was repeated with twice the effort and another seed. Of their 50 lowest barriers, 37 stayed within 0.05 eV. The rest moved by a median of 24%, and three several-fold, mostly as the defect began in another form. At the full cutoff and with opposite finite differences, 12 hops' r²SCAN prefactors moved by 0.08 of a decade (root mean square; 20%), but the harmonic approximation itself wasn't tested. Converged again in cells eight times as large, in r²SCAN at the lower cutoff, 61 barriers moved by 0.10 eV (root mean square; 12% of their mean), and most where the defect rearranges the film widely. Nine more had saddles whose filled level lay over r²SCAN's conduction edge or within 0.3 eV of it, and at least four of those ionised. Even with their electrons kept at the defect, the nine fell by 25% on average (17% in HSE06 at those structures), and two by over 75%. At the same structures, 31 r²SCAN barriers differed in VASP by 0.05 eV (root mean square; 6%). Against the RPA at the same structures, 36 barriers of defects with H were on average 12% lower in r²SCAN, and 7 to 8% in HSE06 and DD-PBE0, while HISS's scattered by 12%. For 24 of bare vacancies, the root mean square difference was 5% in HSE06 and DD-PBE0, 10% in r²SCAN and 14% in HISS.", "lab_check": "We found no measured barrier or rate that is known to be this defect's, so these values are unchecked. Models of films' anneals and transistors' drift that were built on like calculations have missed their tests against measurements.", "cell": {"atoms": "Ga24 Zn48 O84", "side_Å": 12.56, "film's_density_g/cm³": 5.14}, "site": "cell 4, site 104 (Zn4), an O that was chosen at random, apart from its cell's others", "charges": [{"charge": "0", "start": {"vacant_O_site_in_the_perfect_film": {"its_metals_(and_how_many_O_each_has)": "Zn at 1.90 Å (4 O), Zn at 1.92 Å (4 O), Zn at 1.95 Å (3 O), Zn at 2.04 Å (4 O)", "Bader_charge_e": -1.29, "electron's_potential_energy_over_the_mean_at_O_eV": -0.07}, "hydrogen_is": "two H on metals", "hydrogen": [{"nearest_O_Å": 2.846, "its_metals": "Zn at 1.60 Å (3 O), Zn at 1.78 Å (2 O)", "other_H_Å": 2.497, "Bader_charge_e": -0.43}, {"nearest_O_Å": 2.746, "its_metals": "Zn at 1.70 Å (3 O), Zn at 1.73 Å (2 O)", "other_H_Å": 2.497, "Bader_charge_e": -0.42}]}, "search": "61 relaxations at neighbouring places, 26 NEBs and 32 saddles", "ionising": "It can give electrons to the conduction band, as it becomes one H on metal and a hydroxyl. In r²SCAN the lowest such way found has its top 2.07 eV over the start. That is only an upper bound, and has no rate, since the band lies well over its true edge at this k-point.", "hops": [{"hop": "H moves among the metals", "saddles_on_the_way": 2, "at_the_highest": "a rearrangement on the way", "H_moves_Å": [0.19, 2.23], "film's_change": {"furthest_move": "Zn by 1.74 Å", "move_over_0.5_Å": "4 Zn and 2 O", "bonds_broken": "5 Zn–O", "bonds_made": "5 Zn–O"}, "saddle": {"its_unstable_mode_moves_most": "Zn", "hydrogen": [{"nearest_O_Å": 2.888, "its_metals": "Zn at 1.59 Å (3 O), Zn at 1.73 Å (2 O), Zn at 2.07 Å (2 O)", "other_H_Å": 2.386, "Bader_charge_e": -0.46}, {"nearest_O_Å": 2.682, "its_metals": "Zn at 1.64 Å (2 O), Zn at 1.89 Å (2 O)", "other_H_Å": 2.386, "Bader_charge_e": -0.42}], "moving_O's_metals": "Ga at 1.88 Å (4 O), Zn at 1.98 Å (4 O), Ga at 1.99 Å (5 O)", "atoms_within_3.5_Å_of_the_moving_O_xyz": "O 0.00 0.00 0.00; Ga 0.48 1.02 1.51; Zn -0.34 1.05 -1.65; Ga 1.91 -0.33 -0.43; Zn -2.31 -0.94 -0.60; O 2.11 0.18 1.47; O 1.47 0.33 -2.20; O -2.28 0.79 -1.51; O 0.44 2.74 0.92; H -2.66 -0.76 1.08; O 1.90 -2.08 -1.04; O -0.32 0.52 3.05; Zn -2.01 -0.40 2.50; O -1.58 -2.64 -1.08; Zn 0.43 -3.29 -0.49", "imaginary_wavenumber_cm⁻¹": 48}, "end": {"hydrogen_is": "two H on metals", "hydrogen": [{"nearest_O_Å": 2.633, "its_metals": "Zn at 1.64 Å (3 O), Zn at 1.69 Å (3 O)", "other_H_Å": 3.53, "Bader_charge_e": -0.46}, {"nearest_O_Å": 2.514, "its_metals": "Zn at 1.57 Å (2 O), Zn at 1.82 Å (3 O)", "other_H_Å": 3.53, "Bader_charge_e": -0.38}]}, "end_over_the_start_eV": {"r²SCAN": -0.12, "HSE06": -0.09, "DD-PBE0": -0.11, "HISS": -0.22, "HSE06, relaxed": -0.09}, "barrier_eV": {"r²SCAN": 0.23, "HSE06": 0.22, "DD-PBE0": 0.2, "HISS": 0.13, "HSE06, relaxed": 0.22}, "barrier's_range_across_methods": {"eV": 0.1, "percent_of_their_mean": 52}, "zero-point_change_eV": 0.03, "rates": {"100 °C": {"prefactor_THz": 0.77, "log10_of_the_rate_per_second": {"r²SCAN": 8.8, "HSE06": 8.9, "DD-PBE0": 9.2, "HISS": 10.2, "HSE06, relaxed": 8.9}, "range_in_decades": 1.4, "H's_rate_over_D's": 1.0}, "250 °C": {"prefactor_THz": 0.95, "log10_of_the_rate_per_second": {"r²SCAN": 9.8, "HSE06": 9.9, "DD-PBE0": 10.1, "HISS": 10.8, "HSE06, relaxed": 9.8}, "range_in_decades": 1.0, "H's_rate_over_D's": 1.0}, "400 °C": {"prefactor_THz": 1.0, "log10_of_the_rate_per_second": {"r²SCAN": 10.3, "HSE06": 10.4, "DD-PBE0": 10.5, "HISS": 11.1, "HSE06, relaxed": 10.4}, "range_in_decades": 0.8, "H's_rate_over_D's": 1.0}}}, {"hop": "from two H on metals to H₂", "saddles_on_the_way": 2, "H_moves_Å": [3.52, 1.49], "film's_change": {"furthest_move": "Zn by 1.82 Å", "move_over_0.5_Å": "3 Zn and 1 O", "bonds_broken": "4 Zn–O", "bonds_made": "5 Zn–O"}, "saddle": {"its_unstable_mode_moves_most": "H", "hydrogen": [{"nearest_O_Å": 2.69, "its_metals": "Zn at 1.77 Å (3 O), Zn at 1.94 Å (2 O), Zn at 2.16 Å (3 O)", "other_H_Å": 1.147, "Bader_charge_e": -0.11}, {"nearest_O_Å": 2.662, "its_metals": "Zn at 1.65 Å (2 O)", "other_H_Å": 1.147, "Bader_charge_e": -0.28}], "atoms_within_3.5_Å_of_the_moving_H_xyz": "H 0.00 0.00 0.00; H -0.94 -0.07 -0.66; Zn 1.65 -0.03 -0.63; Zn -1.76 0.51 0.65; Zn 1.19 0.43 1.74; Zn 0.19 2.51 -0.60; O 1.05 1.53 -1.95; O -1.56 2.39 0.46; O -2.18 -1.08 1.61; O 1.81 -1.76 -1.51; O -1.35 -2.70 -0.75; Ga 0.39 -2.96 -1.26; O 0.78 -3.02 0.94; O 0.25 1.77 2.78; Zn -1.20 -2.83 1.27", "imaginary_wavenumber_cm⁻¹": 1069}, "end": {"hydrogen_is": "H₂", "hydrogen": [{"nearest_O_Å": 2.957, "other_H_Å": 0.746, "Bader_charge_e": -0.03}, {"nearest_O_Å": 2.649, "other_H_Å": 0.746, "Bader_charge_e": 0.02}], "trapped_electrons": {"of_the_highest_filled_level": "Zn with 3 O has 18% (and gains 0.51 e), Zn with 3 O has 16% (and gains 0.46 e), Zn with 3 O has 8% (and gains 0.18 e)", "closest_of_those_metals": "Zn–Zn at 2.44 Å, against 3.15 in the perfect film"}}, "end_over_the_start_eV": {"r²SCAN": -0.29, "HSE06": -0.28, "DD-PBE0": -0.24, "HISS": -0.22, "HSE06, relaxed": -0.28}, "barrier_eV": {"r²SCAN": 1.35, "HSE06": 1.49, "DD-PBE0": 1.54, "HISS": 1.56, "HSE06, relaxed": 1.49}, "barrier's_range_across_methods": {"eV": 0.22, "percent_of_their_mean": 15}, "zero-point_change_eV": -0.03, "rates": {"100 °C": {"prefactor_THz": 16.0, "log10_of_the_rate_per_second": {"r²SCAN": -5.0, "HSE06": -6.9, "DD-PBE0": -7.6, "HISS": -7.9, "HSE06, relaxed": -6.9}, "range_in_decades": 3.0, "H's_rate_over_D's": 3.0}, "250 °C": {"prefactor_THz": 8.6, "log10_of_the_rate_per_second": {"r²SCAN": 0.0, "HSE06": -1.4, "DD-PBE0": -1.9, "HISS": -2.1, "HSE06, relaxed": -1.4}, "range_in_decades": 2.1, "H's_rate_over_D's": 2.0}, "400 °C": {"prefactor_THz": 6.8, "log10_of_the_rate_per_second": {"r²SCAN": 2.8, "HSE06": 1.7, "DD-PBE0": 1.3, "HISS": 1.1, "HSE06, relaxed": 1.7}, "range_in_decades": 1.6, "H's_rate_over_D's": 1.7}}}, {"hop": "from two H on metals to one H on metal and a hydroxyl", "saddles_on_the_way": 3, "H_moves_Å": [2.96, 0.78], "film's_change": {"furthest_move": "Zn by 1.79 Å", "move_over_0.5_Å": "4 Zn", "bonds_broken": "5 Zn–O", "bonds_made": "4 Zn–O"}, "saddle": {"its_unstable_mode_moves_most": "H", "hydrogen": [{"nearest_O_Å": 1.307, "next_O_Å": 2.77, "between_those_O_Å": 3.26, "nearest_O's_metals": "Ga at 1.88 Å (4 O), Zn at 2.04 Å (4 O), Zn at 2.11 Å (4 O), Zn at 2.47 Å (3 O)", "its_metals": "Zn at 1.64 Å (3 O), Ga at 2.19 Å (4 O)", "other_H_Å": 3.44, "Bader_charge_e": 0.13}, {"nearest_O_Å": 2.596, "its_metals": "Zn at 1.64 Å (3 O), Zn at 1.93 Å (3 O)", "other_H_Å": 3.44, "Bader_charge_e": -0.43}], "atoms_within_3.5_Å_of_the_moving_H_xyz": "H 0.00 0.00 0.00; O 0.22 -0.57 1.16; Zn -0.75 1.45 0.12; Ga 0.29 -2.16 0.16; Zn -0.59 0.57 -2.14; O 0.66 2.62 0.63; O -1.30 -2.39 -0.77; O 1.79 -2.03 -0.84; Zn 1.85 -0.38 2.37; O 1.26 1.64 -2.28; Zn -1.12 -0.82 2.77; O -2.37 2.12 0.78; Ga 1.70 2.76 -0.83; O -0.30 -1.07 -3.20; H -2.52 0.72 -2.23", "imaginary_wavenumber_cm⁻¹": 1278}, "end": {"hydrogen_is": "one H on metal and a hydroxyl", "hydrogen": [{"nearest_O_Å": 1.032, "next_O_Å": 1.49, "between_those_O_Å": 2.51, "nearest_O's_metals": "Ga at 1.88 Å (4 O), Zn at 2.12 Å (4 O), Zn at 2.15 Å (4 O)", "other_H_Å": 5.911, "Bader_charge_e": 0.64}, {"nearest_O_Å": 2.845, "its_metals": "Zn at 1.56 Å (2 O)", "other_H_Å": 5.911, "Bader_charge_e": -0.36}], "trapped_electrons": {"of_the_highest_filled_level": "Zn with 2 O has 19% (and gains 0.71 e), Zn with 3 O has 14% (and gains 0.39 e), Zn with 2 O has 8% (and gains 0.37 e)", "closest_of_those_metals": "Zn–Zn at 2.39 Å, against 3.15 in the perfect film"}}, "end_over_the_start_eV": {"r²SCAN": 0.51, "HSE06": 0.48, "DD-PBE0": 0.49, "HISS": 0.49, "HSE06, relaxed": 0.47}, "barrier_eV": {"r²SCAN": 2.05, "HSE06": 2.17, "DD-PBE0": 2.19, "HISS": 2.23, "HSE06, relaxed": 2.13}, "barrier's_range_across_methods": {"eV": 0.18, "percent_of_their_mean": 8}, "zero-point_change_eV": 0.0, "rates": {"100 °C": {"prefactor_THz": 73.0, "log10_of_the_rate_per_second": {"r²SCAN": -13.8, "HSE06": -15.4, "DD-PBE0": -15.8, "HISS": -16.3, "HSE06, relaxed": -14.9}, "range_in_decades": 2.5, "H's_rate_over_D's": 3.8}, "250 °C": {"prefactor_THz": 35.0, "log10_of_the_rate_per_second": {"r²SCAN": -6.2, "HSE06": -7.3, "DD-PBE0": -7.6, "HISS": -8.0, "HSE06, relaxed": -7.0}, "range_in_decades": 1.8, "H's_rate_over_D's": 2.1}, "400 °C": {"prefactor_THz": 28.0, "log10_of_the_rate_per_second": {"r²SCAN": -1.9, "HSE06": -2.8, "DD-PBE0": -3.0, "HISS": -3.3, "HSE06, relaxed": -2.5}, "range_in_decades": 1.4, "H's_rate_over_D's": 1.8}}}]}], "note_on_the_runs": "A run of rough relaxations has up to four, with the time of all and the steps of the longest.", "run_times": ["rough r²SCAN relaxations of a search, in our DFT code, 16 runs (157 atoms): 418 to 2,435 s each on 4 vCPUs (AMD EPYC, Intel Xeon).", "rough r²SCAN bands, with their saddles and descents, in our DFT code, 24 runs (157 atoms): 415 to 3,146 s each on 4 vCPUs (AMD EPYC, Intel Xeon).", "rough r²SCAN bands, with their saddles and descents, in our DFT code, 2 runs (157 atoms): 418 to 778 s each on 8 vCPUs (AMD EPYC).", "r²SCAN saddle search and single point, in our DFT code, 4 runs (157 atoms): 159 to 366 s each on 8 vCPUs (AMD EPYC, Intel Xeon).", "single points in HSE06, DD-PBE0, HISS, with the search for lower states, in our DFT code, 6 runs (157 atoms): 38 to 154 s each on one H100.", "HSE06 saddle search and single point, in our DFT code, 3 runs (157 atoms): 24 to 66 s each on one H100.", "r²SCAN relaxation and single point, in our DFT code, 3 runs (157 atoms): 124 to 253 s each on 8 vCPUs (AMD EPYC).", "HSE06 relaxation and single point, in our DFT code, 3 runs (157 atoms): 20 to 35 s each on one H100.", "the whole cell's rough r²SCAN force constants, by finite differences, in our DFT code, 5 runs (157 atoms): 139 to 181 s each on one H100.", "single points in r²SCAN, HSE06, DD-PBE0, HISS, with the search for lower states, in our DFT code, 2 runs (157 atoms): 38 to 48 s each on one H100."]}